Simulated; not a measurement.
{"series": "Ordered monolayers: R–C≡CH → RCC* + ½ H₂; bare Ni(111); 3.21 molecules per nm²", "what_changes": "the tail", "about": "These values are gathered from the members' own records, and the series may have further members that aren't given here. A pair of members is compared in the methods that have both. The methods disagree on it if two put it in opposite orders, each by more than any stated margin, and it's otherwise too close to tell if one is within that margin. Signs are counted likewise. A percentage is null where the mean size is within the margin. Agreement between methods doesn't show that they're right.", "quantities": [{"quantity": "the energy of the equation, per molecule, in eV", "methods_and_checks": ["Plane-wave PAW DFT in VASP 6.6.1, at 0 K with no vibrations. rev-vdW-DF2 relaxed the structures, and r²SCAN+rVV10, optB88-vdW and BEEF-vdW are single points on those. These calculations missed our marks against measured monolayers, as their changes of work function are off by 69 to 87%, mostly too negative, and their energies are unchecked. A second, harder search of 55 random layers found a packing over 0.1 eV lower for 3 of them, by up to 0.3 eV (16%). It moved their changes of work function, which depend strongly on the packing, by about 0.14 eV (12%) on average, and by up to 1.6 eV."], "members": [{"member": "R = phenyl", "note": "A ring has leant over, and binds the metal through its own carbons, so its values are unlike an upright layer's, which in BEEF-vdW is often the lower.", "rev-vdW-DF2": -2.25, "r²SCAN+rVV10": -2.36, "optB88-vdW": -2.05, "BEEF-vdW": -1.09}, {"member": "R = 1H,1H,2H,2H-perfluorodecyl", "rev-vdW-DF2": -2.61, "r²SCAN+rVV10": -2.99, "optB88-vdW": -2.97, "BEEF-vdW": -1.99}], "agreement": {"margin": 0.1, "all methods": {"on_each_member's_sign": {"agree": 2, "disagree": 0}, "on_each_pair's_order": {"agree": 1, "disagree": 0}}, "r²SCAN+rVV10 against rev-vdW-DF2": {"on_each_member's_sign": {"agree": 2, "disagree": 0}, "on_each_pair's_order": {"agree": 1, "disagree": 0}, "mean_difference": -0.245, "mean_absolute_difference_as_percent_of_the_mean_size": 10.1, "mean_absolute_difference_in_changes_between_members_as_percent_of_their_mean_size": 75.0}, "optB88-vdW against rev-vdW-DF2": {"on_each_member's_sign": {"agree": 2, "disagree": 0}, "on_each_pair's_order": {"agree": 1, "disagree": 0}, "mean_difference": -0.08, "mean_absolute_difference_as_percent_of_the_mean_size": 11.5, "mean_absolute_difference_in_changes_between_members_as_percent_of_their_mean_size": 155.6}, "BEEF-vdW against rev-vdW-DF2": {"on_each_member's_sign": {"agree": 2, "disagree": 0}, "on_each_pair's_order": {"agree": 1, "disagree": 0}, "mean_difference": 0.89, "mean_absolute_difference_as_percent_of_the_mean_size": 36.6, "mean_absolute_difference_in_changes_between_members_as_percent_of_their_mean_size": 150.0}}}, {"quantity": "the change of work function, in eV", "methods_and_checks": ["Plane-wave PAW DFT in VASP 6.6.1, at 0 K with no vibrations. rev-vdW-DF2 relaxed the structures, and r²SCAN+rVV10, optB88-vdW and BEEF-vdW are single points on those. These calculations missed our marks against measured monolayers, as their changes of work function are off by 69 to 87%, mostly too negative, and their energies are unchecked. A second, harder search of 55 random layers found a packing over 0.1 eV lower for 3 of them, by up to 0.3 eV (16%). It moved their changes of work function, which depend strongly on the packing, by about 0.14 eV (12%) on average, and by up to 1.6 eV."], "members": [{"member": "R = phenyl", "note": "A ring has leant over, and binds the metal through its own carbons, so its values are unlike an upright layer's, which in BEEF-vdW is often the lower.", "rev-vdW-DF2": -1.6, "r²SCAN+rVV10": -1.4, "optB88-vdW": -1.56, "BEEF-vdW": -1.41}, {"member": "R = 1H,1H,2H,2H-perfluorodecyl", "rev-vdW-DF2": -0.1, "r²SCAN+rVV10": 0.11, "optB88-vdW": -0.06, "BEEF-vdW": 0.06}], "agreement": {"margin": 0.3, "all methods": {"on_each_member's_sign": {"agree": 1, "disagree": 0, "too_close_to_tell": 1}, "on_each_pair's_order": {"agree": 1, "disagree": 0}}, "r²SCAN+rVV10 against rev-vdW-DF2": {"on_each_member's_sign": {"agree": 1, "disagree": 0, "too_close_to_tell": 1}, "on_each_pair's_order": {"agree": 1, "disagree": 0}, "mean_difference": 0.205, "mean_absolute_difference_as_percent_of_the_mean_size": 24.1, "mean_absolute_difference_in_changes_between_members_as_percent_of_their_mean_size": 0.7}, "optB88-vdW against rev-vdW-DF2": {"on_each_member's_sign": {"agree": 1, "disagree": 0, "too_close_to_tell": 1}, "on_each_pair's_order": {"agree": 1, "disagree": 0}, "mean_difference": 0.04, "mean_absolute_difference_as_percent_of_the_mean_size": 4.7, "mean_absolute_difference_in_changes_between_members_as_percent_of_their_mean_size": 0.0}, "BEEF-vdW against rev-vdW-DF2": {"on_each_member's_sign": {"agree": 1, "disagree": 0, "too_close_to_tell": 1}, "on_each_pair's_order": {"agree": 1, "disagree": 0}, "mean_difference": 0.175, "mean_absolute_difference_as_percent_of_the_mean_size": 20.6, "mean_absolute_difference_in_changes_between_members_as_percent_of_their_mean_size": 2.0}}}]}